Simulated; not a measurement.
{"formula": "Fr2TlGaF6", "space_group": "Fm-3m", "property": "Bader charges", "method": {"name": "r²SCAN, with Bader's analysis of the density", "program": "our DFT code", "known_error": "In our tests on over 100 crystals, our DFT code's and VASP's mean charges of an element differed by 0.01 e in the median, and by about 0.3 e at most, in perchlorates, where our DFT code's match a calculation with all the electrons."}, "notes": ["A Bader charge is not an oxidation state: in a salt it's usually smaller, and in an alloy it also counts how the atoms share the space.", "Our own script averages the atoms' charges, and gives any maximum of the density on a bond between two like atoms of a non-metal or metalloid to those atoms.", "The values leave out spin–orbit coupling.", "The remaining notes are on the crystal's structure and ground state.", "Nearly all the compounds of Fr from which the hull is built are copies of like elements' compounds, so a missing competing phase is likelier than usual.", "Without spin–orbit coupling, the gap in r²SCAN of a halide of Tl or Pb is typically about 10% too narrow.", "With spin–orbit coupling a gap in r²SCAN is usually too narrow, so it needn't be nearer the real one than the gap without."], "structure": {"cell": {"a": 9.243}, "sites": [["Fr", "8c", 0.25, 0.25, 0.25], ["Tl", "4a", 0, 0, 0], ["Ga", "4b", 0.5, 0.5, 0.5], ["F", "24e", 0.2937, 0, 0]], "relaxed_in": "r²SCAN", "starting_structure": "a guess, made by putting other elements into another crystal's structure, with its cell estimated from like compounds, by learned potentials and a fit to DFT's volumes"}, "values": {"mean_charges_e": {"Fr": 0.93, "Tl": 0.88, "Ga": 2.18, "F": -0.82}, "mean_basin_volumes_Å3": {"Fr": 37.4, "Tl": 26.8, "Ga": 6.5, "F": 14.9}}, "ground_state": {"method": "r²SCAN", "program": "our DFT code", "energy_above_hull_meV_per_atom": 0, "magnetic_order": "none"}, "run_times": {"this_property": ["Our DFT code, r²SCAN single point with Bader charges (10 atoms, 6×6×6 k-mesh): 13 s on 4 vCPUs (Intel Xeon)."]}}